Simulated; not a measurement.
{"series": "Pairs of a vacancy of Si with a defect on a site of C in 4H-SiC, at the charge -1", "what_changes": "the partner", "about": "These values are gathered from the members' own records, and the series may have further members that aren't given here. A pair of members is compared in the methods that have both. The methods disagree on it if two put it in opposite orders, each by more than any stated margin, and it's otherwise too close to tell if one is within that margin. Signs are counted likewise. A percentage is null where the mean size is within the margin. Agreement between methods doesn't show that they're right.", "quantities": [{"quantity": "the relaxation volume with the Fermi level tied to the valence band's edge, in Å³", "methods_and_checks": ["Plane-wave PAW DFT, from supercells' stresses, with each method on its own lattice. Against measurements, and as a share of their mean size, HSE06 missed the volumes of 12 dopants in Si, Ge, GaAs and diamond by 20% on average, the pressure shifts of 16 levels in Si, Ge, GaAs and InP by 19%, and the traceless dipoles of 6 defects in Si and diamond by 26%, with every clear sign right. Most of those levels' shifts are largely the band's own. No other host was checked, and so no oxide or nitride."], "members": [{"member": "Cl on a site of C", "HSE06": 7.8, "DD-r²SCAN": 7.9, "r²SCAN": 8.0}, {"member": "F on a site of C", "HSE06": 4.4, "DD-r²SCAN": 4.3, "r²SCAN": 4.3}, {"member": "N on a site of C", "HSE06": 0.2, "DD-r²SCAN": 0.1, "r²SCAN": 0.1}, {"member": "O on a site of C", "HSE06": 0.0, "DD-r²SCAN": -0.1, "r²SCAN": -0.1}, {"member": "S on a site of C", "HSE06": 7.8, "DD-r²SCAN": 8.1, "r²SCAN": 8.0}, {"member": "a vacancy of C", "HSE06": -0.5, "DD-r²SCAN": -0.3, "r²SCAN": -0.3}], "agreement": {"margin": 0.7, "all methods": {"on_each_member's_sign": {"agree": 3, "disagree": 0, "too_close_to_tell": 3}, "on_each_pair's_order": {"agree": 11, "disagree": 0, "too_close_to_tell": 4}}, "DD-r²SCAN against HSE06": {"on_each_member's_sign": {"agree": 3, "disagree": 0, "too_close_to_tell": 3}, "on_each_pair's_order": {"agree": 11, "disagree": 0, "too_close_to_tell": 4}, "mean_difference": 0.05, "mean_absolute_difference_as_percent_of_the_mean_size": 4.3, "mean_absolute_difference_in_changes_between_members_as_percent_of_their_mean_size": 4.5}, "r²SCAN against HSE06": {"on_each_member's_sign": {"agree": 3, "disagree": 0, "too_close_to_tell": 3}, "on_each_pair's_order": {"agree": 11, "disagree": 0, "too_close_to_tell": 4}, "mean_difference": 0.05, "mean_absolute_difference_as_percent_of_the_mean_size": 4.3, "mean_absolute_difference_in_changes_between_members_as_percent_of_their_mean_size": 3.9}}}]}